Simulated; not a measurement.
{"reaction": "InF3 + CH3C(O)OH → In(CH3C(O)O)F2 + HF", "what": "Protolysis in the gas: the CH3C(O)O of CH3C(O)OH takes the place of F on In, and that leaves with its H.", "abbreviations": {"CH3C(O)O": "acetate"}, "about": "One reaction of two uncharged molecules in the gas. The first is a precursor for atomic layer or chemical vapour deposition, a fragment of one or the product of its earlier exchanges, and the other a co-reactant, etchant, by-product or radical that it may meet. Such reactions run where doses overlap, and are only analogues of those on a surface. The reaction was listed by rule, so the same pair may react faster in another way, and its molecules may never have been made. Each is taken as a monomer, though some, such as BH3 and many of Al's, dimerise. Formulas show which atoms are joined, and no multiple bonds.", "method": {"program": "PySCF 2.15.1, in Gaussian basis sets with density fitting. Elements beyond Kr have scalar-relativistic core potentials, and lighter ones no relativity.", "search": "The learned potential OrbMol-v2 searched each molecule's shapes, conformers and spins. It sought the path from random guesses with the bonds half made, and by drawing the free molecules together, and followed each saddle down on both sides. Isomers of one complex are taken to interconvert freely.", "structures": "The lowest few forms of each molecule and the lowest path's saddles were relaxed in ωB97X-D3(BJ), in def2-TZVP with def2-SVP on C and H. So were that path's intermediates, and the reactants' complex and the deepest one where the potential binds them by over 34 kJ/mol, in one whole spin. That functional also gave the harmonic vibrations (by finite differences), the dipoles, the Mayer bond orders and the Hirshfeld charges, whose free atoms are spherical, spin-restricted Hartree–Fock ones.", "energies": "Single points on those structures in def2-TZVPD, with no counterpoise correction. ωB97M-V is the main method, and each molecule has the spin that is lowest in it. Open shells are unrestricted, and so is a singlet saddle, pair's complex or molecule with a partly filled d shell, where ωB97X-D3(BJ) finds that lower. Those states were tested for stability only in that functional, from which the others start. The d⁰ molecules of Cr, Ru and Os were tested too, unless a doubt says otherwise, but are taken as open shells only where all four functionals prefer that by 8 kJ/mol or more, since exact exchange favours it. Other singlet molecules are restricted and untested. r²SCAN has no exact exchange, and usually puts barriers too low. Spin–orbit coupling is left out, but for the levels of free O, OH and halogen atoms, which are from separate first-order PBE0 runs in our DFT code.", "CCSD(T)": "On restricted Hartree–Fock orbitals with a frozen core, in def2-TZVPP, plus MP2's change on going to def2-QZVPP. It isn't extrapolated to a complete basis. Transition metals' outer s and p shells, and the d shells of Ga to Br and In to I, are correlated in these valence bases with no counterpoise correction, which overbinds their saddles and complexes (by up to 26 kJ/mol, or 39%, in a few tests in MP2).", "thermal_terms": "Ideal gases at 1 bar, of rigid rotors with unscaled harmonic vibrations, each in one conformer. The entropy of modes under about 100 cm⁻¹ is damped by Grimme's formula. All the methods share these terms.", "rates": "Transition-state theory from the free reactants over each saddle, with Eckart's tunnelling. That is in series with their meeting, as hard spheres 5 Å across, and with the products' parting, by detailed balance with such a meeting (or for a single product, with its falling apart at kT/h). They're forward rates, in the limit of high pressure, with any complex in a steady state. An error of 10 kJ/mol changes one eightfold at 300 °C. The shared entropies' error can be tenfold too, and isn't in the spread."}, "known_errors": ["Against measurements on small molecules, ωB97M-V missed three of our five marks. Its reaction enthalpies are off by 7 kJ/mol on average (8%) in 27 cases with no transition metal, which passed, and by 20 (24%) in 14 with one, which missed. Its 16 rates of abstraction are off threefold on average, which passed. Its 12 other rates are off twentyfold, and their changes between like cases by 106%, which missed. The worst are its only two of transition metals: Ti(NMe2)4 with NH3 is ten million times too slow, for no known reason, and Fe(CO)4 with H2, which changes spin, 20,000 times too fast. Its 20 activation energies are off by 7 kJ/mol (42%), which missed. In that order CCSD(T), which lacks that Ti case, is off by 6%, 16%, elevenfold, eightfold and 21%. Four more cases have no calculated rate. Nearly all the rates are of silanes and germanes, and none is of Mo, W, Ru, Rh or Ir, nor of an exchange between centres, a silylation, an addition to an oxo or a transfer of O.", "In 47 random cases with a rate, most of them small, a separate search from other random starts gave one over ten times higher in 1 (2%), by 300,000 times, and over ten times lower in 2.", "DFT refines only the potential's lowest saddle for a stage, unless that fails. "], "molecules": {"InF3": {"spin": "singlet", "reacting_bonds": ["In–F 1.92 Å, order 0.91"], "charges_e": ["In +0.99"], "dipole_D": 0.01, "symmetry_number": 6}, "CH3C(O)OH": {"spin": "singlet", "reacting_bonds": ["H–O 0.97 Å, order 0.95"], "dipole_D": 1.77, "symmetry_number": 1}, "In(CH3C(O)O)F2": {"spin": "singlet", "reacting_bonds": ["In–O 2.15 Å, order 0.52; summed over that group's 2 donor atoms, 1.04"], "charges_e": ["In +0.88"], "dipole_D": 4.41, "symmetry_number": 2}, "HF": {"spin": "singlet", "reacting_bonds": ["H–F 0.93 Å, order 0.97"], "dipole_D": 1.9, "symmetry_number": 1}}, "reaction_enthalpy_at_298_K_kJ_mol": {"ωB97M-V": -70.1, "PW6B95-D3(BJ)": -69.8, "PBE0-D3(BJ)": -68.8, "r²SCAN-D4": -69.9, "CCSD(T)": -81.6, "range": "12.8 kJ/mol, 18% of their mean size", "signs": "agree"}, "of_which_zero_point_kJ_mol": -6.7, "reaction_entropy_at_298_K_J_mol_K": -25.6, "ωB97M-V_reaction_free_energy_at_1_bar_kJ_mol": {"100 °C": -60.1, "200 °C": -57.3, "300 °C": -54.5, "400 °C": -51.8}, "paths": [{"whole_spin": "singlet", "tries": 64, "path": "The lowest found. A lower one may exist.", "stages": [{"saddle_between": "the reactants' complex and the products' complex, by descents in DFT", "imaginary_mode_cm-1": "151i", "enthalpy_over_the_free_reactants_at_298_K_kJ_mol": {"ωB97M-V": -98.2, "PW6B95-D3(BJ)": -93.2, "PBE0-D3(BJ)": -94.9, "r²SCAN-D4": -104.0, "CCSD(T)": -106.6, "range": "13.4 kJ/mol, 13% of their mean size", "signs": "agree"}, "of_which_zero_point_kJ_mol": 0.1, "entropy_at_298_K_J_mol_K": -159.8, "parting": ["In–F 2.30 Å, order 0.28", "H–O 1.62 Å, order 0.08"], "forming": ["In–O 2.11 Å, order 0.57; summed over that group's 2 donor atoms, 0.83", "H–F 0.97 Å, order 0.84"], "charge_on_the_first_reactants_atoms_e": 0.0, "structure_Å": "In 0.00 0.00 0.00; F 1.16 0.55 -1.90; F -0.71 1.74 0.43; F 1.52 -0.84 0.85; C -2.79 -2.19 -2.15; H -2.61 -2.33 -3.23; H -2.87 -3.15 -1.63; H -3.74 -1.65 -2.02; C -1.70 -1.36 -1.54; O -1.52 -1.43 -0.27; O -1.01 -0.58 -2.23; H 0.42 0.17 -2.39"}], "lowest_complexes_found": [{"what": "the reactants' complex", "enthalpy_over_the_free_reactants_at_298_K_kJ_mol": {"ωB97M-V": -152.6, "PW6B95-D3(BJ)": -145.7, "PBE0-D3(BJ)": -151.5, "r²SCAN-D4": -157.1, "range": "11.4 kJ/mol, 8% of their mean size", "signs": "agree"}, "entropy_at_298_K_J_mol_K": -162.2, "parting": ["In–F 2.02 Å, order 0.61", "H–O 1.03 Å, order 0.82"], "forming": ["In–O 2.15 Å, order 0.43", "H–F 1.47 Å, order 0.19"], "charge_on_the_first_reactants_atoms_e": -0.17}]}], "rates": {"°C": [100, 200, 300, 400], "log10_rate_constant_cm3_per_molecule_and_s": {"ωB97M-V": [-9.5, -9.4, -9.4, -9.4], "PW6B95-D3(BJ)": [-9.5, -9.4, -9.4, -9.4], "PBE0-D3(BJ)": [-9.5, -9.4, -9.4, -9.4], "r²SCAN-D4": [-9.5, -9.4, -9.4, -9.4], "CCSD(T)": [-9.5, -9.4, -9.4, -9.4], "range": [0.0, 0.0, 0.0, 0.0]}, "ωB97M-V_log10_chance_per_collision": [0.0, 0.0, 0.0, 0.0], "ωB97M-V_limited_at_300_°C_by": "the reactants' meeting, so this is only a ceiling, and the need to line up can make the real rate far lower", "ωB97M-V_tunnelling_factor_at_the_highest_saddle": [1.0, 1.0, 1.0, 1.0]}, "doubts": ["Some of these results are doubtful; see the notes after them."], "notes_on_the_results": {"doubts": ["Its highest saddle lies below the free reactants in electronic energy, where transition-state theory overstates the rate. No barrier was sought on the way into the complex before it."]}, "run_times": ["search over shapes, conformers and spins, with the learned potential OrbMol-v2, 4 runs (2 to 10 atoms): 12 to 30 s each on 4 vCPUs (AMD EPYC).", "ωB97X-D3(BJ) relaxations and vibrations, and single points in four functionals, in PySCF, 3 runs (2 to 8 atoms): 10 to 142 s each on 4 vCPUs (AMD EPYC).", "ωB97X-D3(BJ) relaxations and vibrations, and single points in four functionals, in PySCF (10 atoms): 369 s on 8 vCPUs (AMD EPYC).", "search for a reaction's path, with the learned potential OrbMol-v2 (12 atoms): 247 s on 16 vCPUs (Intel Xeon).", "ωB97X-D3(BJ) saddle search and vibrations, and single points in four functionals, in PySCF (12 atoms): 1,450 s on 8 vCPUs (AMD EPYC).", "ωB97X-D3(BJ) relaxation of a complex, its vibrations, and single points in four functionals, in PySCF (12 atoms): 661 s on 8 vCPUs (Intel Xeon).", "CCSD(T) in a triple-zeta basis, and MP2 in that and a quadruple-zeta one, in PySCF, 2 runs (10 to 12 atoms): 791 to 3,500 s each on 16 vCPUs (AMD EPYC, Intel Xeon).", "CCSD(T) in a triple-zeta basis, and MP2 in that and a quadruple-zeta one, in PySCF, 2 runs (2 to 4 atoms): 4 to 72 s each on 4 vCPUs (AMD EPYC).", "CCSD(T) in a triple-zeta basis, and MP2 in that and a quadruple-zeta one, in PySCF (8 atoms): 94 s on 8 vCPUs (AMD EPYC)."]}